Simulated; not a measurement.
{"series": "Diffusion of Fe along interfaces of Rh (fcc)", "what_changes": "the liner or cap", "about": "These values are gathered from the members' own records, and the series may have further members that aren't given here. A pair of members is compared in the methods that have both. The methods disagree on it if two put it in opposite orders, each by more than any stated margin, and it's otherwise too close to tell if one is within that margin. Signs are counted likewise. A percentage is null where the mean size is within the margin. Agreement between methods doesn't show that they're right.", "quantities": [{"quantity": "activation energy in the easiest direction, in eV", "methods_and_checks": ["r²SCAN forms and saddles in the DFT code, from a learned potential's search, with the other methods as single points on those structures, scaled to their own lattices. They're at 0 K, with one defect in a small periodic cell. Each activation energy counts from the lowest state in its own cell, so an interface that binds the mover can have a higher one than the crystal and still carry more. H, B, C, N and O were made to travel only as interstitials. Guests weren't tried inside the liner or cap. This sort missed its lab check, of activation energies along wires' interfaces. Differences between liners or caps were off by 0.39 eV, or 128% of their measured size. Real liners and caps are often amorphous, and ours are crystals."], "members": [{"member": "coincidence interface of Rh(111) with Al-terminated α-Al2O3(0001)", "r²SCAN": 2.79, "PBEsol": 2.89, "RPBE": 2.53}, {"member": "coincidence interface of Rh(111) with O-terminated α-quartz SiO2(0001)", "note": "For Fe as an interstitial, or on a site beside an interstitial Rh atom, at the interface: the host can rebuild around it into a structure that is 0.16 eV lower in r²SCAN, at the relaxations' settings. That was set aside, so its forms here are only metastable, and a route through rebuilt ones might have a lower top.", "r²SCAN": 1.78, "PBEsol": 1.95, "RPBE": 2.06}, {"member": "coincidence interface of Rh(111) with Ti-terminated TiN(111)", "r²SCAN": 3.19, "PBEsol": 3.52, "RPBE": 2.97}, {"member": "coincidence interface of Rh(111) with β-Si3N4(0001)", "r²SCAN": 2.71, "PBEsol": 2.67, "RPBE": 2.47}], "agreement": {"margin": 0.05, "PBEsol against r²SCAN": {"on_each_member's_sign": {"agree": 4, "disagree": 0}, "on_each_pair's_order": {"agree": 6, "disagree": 0}, "mean_difference": 0.14, "mean_absolute_difference_as_percent_of_the_mean_size": 6.1, "mean_absolute_difference_in_changes_between_members_as_percent_of_their_mean_size": 27.4}, "RPBE against r²SCAN": {"on_each_member's_sign": {"agree": 4, "disagree": 0}, "on_each_pair's_order": {"agree": 6, "disagree": 0}, "mean_difference": -0.11, "mean_absolute_difference_as_percent_of_the_mean_size": 9.6, "mean_absolute_difference_in_changes_between_members_as_percent_of_their_mean_size": 38.1}}}]}